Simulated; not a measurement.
{"film": "amorphous In–Mg–Zn oxide (In:Mg:Zn = 3:1:2)", "atoms_in_a_cell": {"In": 36, "Mg": 12, "Zn": 24, "O": 90}, "method": "Plane-wave PAW calculations in our DFT code, on periodic amorphous cells of 52 to 72 metal atoms, which a learned potential quenched and r²SCAN relaxed. The other methods are single points there, and the nuclei are at rest. DD-PBE0 has 1/ε∞ of exact exchange, and HISS is a double range-separated hybrid. DD-RSH-CAM has Thomas and Fermi's range here, counting any filled outer d shells, which isn't fitted to ε(q) as the published method's is. In the gaps that share is 0.265 and that range 1.26 Å⁻¹, while for ε∞ DD-PBE0's share is 1.11 over r²SCAN's ε∞ of the cell. The structures are from the one k-point (¼, ¼, ¼), and the levels and masses from a 2×2×2 mesh that includes Γ. Permittivities are by perturbation theory, with the field on a shifted 2×2×2 mesh in r²SCAN, and at that one k-point in DD-PBE0, which lowered a hybrid's ε∞ by 1% in a cell of InGaZnO₄. The middle of the smooth cutoff is at 540 eV, or 510 in the hybrids and 570 in TASK, and the ageing's trials were at 330.", "film's_making": "The film is modelled by 6 cubic and periodic cells of 162 atoms, with no surface and no hydrogen of their own. They're fully oxidised (In at +3, Mg at +2, Zn at +2), so no cation dopes them, and they have no carriers. A learned potential cooled each from a melt, at 30 K/ps from 1,900 to 700 K, at no pressure. Its cations began mixed at random, and cells so small can't show whether they would separate. 1 more of this film's cells was dropped for beginning to crystallise. r²SCAN relaxed the cells to zero pressure, though a cube keeps a shear stress, mostly of 1 to 2 GPa, and aged them: it put a vacancy (neutral, and +2) or a proton at each O, or a hydride beside each metal atom, relaxed, undid that and relaxed again, and kept forms that were over 0.04 eV lower with no O–O or metal–metal bond. A wider search can still find lower ones. A sputtered or ALD film isn't made so, and its structure may differ.", "definitions": "The gap is from the highest filled level to the lowest empty one. The former is a localised tail state, so it isn't a Tauc gap. An edge's zero is the electrostatic potential within 0.5 Å of the O nuclei, less the free atom's, as a mean. It depends on the PAW datasets, so only changes between films in one method mean anything. Those aren't band offsets, since the zero moves with O's neighbours, as a core level does. The mass is the mean of three at the conduction band's minimum, with no carriers. The ions' part is harmonic and at fixed strain, and one soft mode can raise it greatly, so a film's is its cells' median. A metal atom is bonded to each O within 2.65 Å for In, 2.65 Å for Mg and 2.5 Å for Zn. The number of atoms that a state is spread over is the inverse of the sum of their shares' squares. Bragg strength is the mean of the three largest |⟨exp(ik·r)⟩|², and crystal-like atoms are counted by Steinhardt's q₆, each for the more ordered of the cations and the anions. A cell that passed 0.35 or 25% was dropped.", "known_errors": "The following tests are of the same methods in amorphous In–Ga–Zn oxides, and not in this film. In one cell of InGaZnO₄, Γ alone gave gaps within 0.05 eV (1.1%) of this mesh's in r²SCAN, TASK, HSE06, PBE0, DD-RSH-CAM and G₀W₀, and finer meshes raised r²SCAN's ε∞ by 0.4%. G₀W₀'s gap there, at Γ, was 21% wider from HSE06 than from r²SCAN. Before any ageing, eight cells of InGaZnO₄ that were three times as large had mean gaps at Γ 11 ± 4% narrower in r²SCAN and 7 ± 2% in HSE06 than eight of 168 atoms (with standard errors). So the gap isn't converged in size, probably since a larger cell holds a deeper tail state. In r²SCAN those cells were 1.3 ± 0.8% denser, and their mean bonds 0.1 to 0.2% longer. For ten cells drawn at random across the films, r²SCAN in VASP (at 600 eV, with its own PAW datasets) gave gaps at Γ 1.2 to 2.7% narrower than our DFT code's, and pressures of 0.8 to 1.1 GPa, which our DFT code's stiffnesses turn into 0.8 to 1.2% more volume. With harder datasets, at 750 eV and Γ alone, one of them had −0.6 GPa.", "lab_check": "Measured amorphous oxides with Sn, Si or Mg were compared with the nearest of our films, or with a mean of two. Films with W, Al, Hf or any other added cation weren't checked, nor were any masses, edges or permittivities. Four densities, of In–Si and In–Sn oxides, were 7.2% off in r²SCAN (root mean square), and their changes by 60% of the measured ones, which misses our bars of 5 and 50%. In–Si's three were 5 to 9% too high and In–Sn's 4% too low, but they were measured in different ways. With no bar set, ours were 16 and 21% denser than an ALD Sn–Zn oxide and SnO₂ from solution. The peaks of nine In–O, Sn–O and Zn–O bond lengths were 0.8% off (root mean square), within our bar of 2%. Against six measured gaps of oxides with Sn or Mg, HSE06's were 17 to 45% too narrow (31% on average), which misses our bar of 15%, r²SCAN's 63% and TASK's 36%, while DD-RSH-CAM's were on average 18% too wide. HISS's and DD-PBE0's were 12 and 15% off, either way (root mean squares). No method gave the changes from film to film better than guessing none, though the papers' ways of reading a gap differ by about as much as their films do. A measured gap is an extrapolated onset, which leaves out the tail states that set these.", "network_in_r²SCAN": {"percent_of_atoms_by_their_number_of_bonds": {"In": {"4": 5, "5": 53, "6": 41, "7": 1}, "Mg": {"4": 42, "5": 46, "6": 12}, "Zn": {"3": 3, "4": 71, "5": 25, "6": 1}, "O": {"3": 14, "4": 81, "5": 5}}, "bonds'_quartiles_Å": {"In–O": [2.104, 2.157, 2.225], "Mg–O": [1.982, 2.033, 2.104], "Zn–O": [1.951, 1.999, 2.051]}, "percent_of_linked_polyhedra_that_share": {"a corner": 75, "an edge": 24, "a face": 1}, "radius_of_a_cell's_widest_void_to_the_nuclei_Å": 2.5, "Bragg_strength": 0.21, "percent_of_crystal-like_atoms": 6, "mean_Bader_charges_e": {"In": 1.91, "Mg": 1.75, "Zn": 1.28, "O": -1.34}}, "edge_states_in_HSE06": {"highest_filled": {"atoms_that_it_is_spread_over": 11, "percent_on": {"In": 3, "Mg": 1, "Zn": 9, "O": 87}}, "lowest_empty": {"atoms_that_it_is_spread_over": 142, "percent_on": {"In": 31, "Mg": 4, "Zn": 14, "O": 51}}}, "warnings_on_these_values": ["permittivities: soft_polar_mode (in 5 of 6 cells)", "DD-PBE0's ε∞: coarse_field_mesh (in 6 of 6 cells)"], "values": {"gap, in eV": {"mean": {"r²SCAN": 1.08, "TASK": 1.97, "HSE06": 2.11, "HISS": 2.98, "DD-PBE0": 2.94, "DD-RSH-CAM": 3.7}, "standard_deviation_over_cells": {"r²SCAN": 0.11, "TASK": 0.11, "HSE06": 0.11, "HISS": 0.11, "DD-PBE0": 0.11, "DD-RSH-CAM": 0.12}}, "valence edge against a reference at the O atoms, in eV": {"mean": {"r²SCAN": -10.29, "TASK": -10.82, "HSE06": -11.08, "HISS": -12.1, "DD-PBE0": -11.6, "DD-RSH-CAM": -12.41}, "standard_deviation_over_cells": {"r²SCAN": 0.11, "TASK": 0.12, "HSE06": 0.11, "HISS": 0.11, "DD-PBE0": 0.11, "DD-RSH-CAM": 0.12}}, "conduction edge against a reference at the O atoms, in eV": {"mean": {"r²SCAN": -9.21, "TASK": -8.85, "HSE06": -8.97, "HISS": -9.12, "DD-PBE0": -8.66, "DD-RSH-CAM": -8.71}, "standard_deviation_over_cells": {"r²SCAN": 0.03, "TASK": 0.03, "HSE06": 0.03, "HISS": 0.04, "DD-PBE0": 0.03, "DD-RSH-CAM": 0.03}}, "electron's effective mass, in m₀": {"mean": {"r²SCAN": 0.225, "TASK": 0.287, "HSE06": 0.252}, "standard_deviation_over_cells": {"r²SCAN": 0.007, "TASK": 0.008, "HSE06": 0.006}}, "optical permittivity ε∞": {"mean": {"r²SCAN": 4.26, "DD-PBE0": 3.78}, "standard_deviation_over_cells": {"r²SCAN": 0.05, "DD-PBE0": 0.05}}, "ions' part of the static permittivity": {"median": {"r²SCAN": 9.5}, "standard_deviation_over_cells": {"r²SCAN": 0.8}}, "density, in g/cm³": {"mean": {"r²SCAN": 5.93}, "standard_deviation_over_cells": {"r²SCAN": 0.09}}, "mean In–O bond, in Å": {"mean": {"r²SCAN": 2.176}, "standard_deviation_over_cells": {"r²SCAN": 0.007}}, "mean Mg–O bond, in Å": {"mean": {"r²SCAN": 2.057}, "standard_deviation_over_cells": {"r²SCAN": 0.018}}, "mean Zn–O bond, in Å": {"mean": {"r²SCAN": 2.015}, "standard_deviation_over_cells": {"r²SCAN": 0.011}}, "mean number of bonds of In": {"mean": {"r²SCAN": 5.38}, "standard_deviation_over_cells": {"r²SCAN": 0.09}}, "mean number of bonds of Mg": {"mean": {"r²SCAN": 4.71}, "standard_deviation_over_cells": {"r²SCAN": 0.16}}, "mean number of bonds of Zn": {"mean": {"r²SCAN": 4.23}, "standard_deviation_over_cells": {"r²SCAN": 0.09}}, "mean number of bonds of O": {"mean": {"r²SCAN": 3.91}, "standard_deviation_over_cells": {"r²SCAN": 0.04}}}, "ageing_in_r²SCAN": {"trials": 4556, "distinct_lower_forms_found,_summed_over_their_rounds": 45, "lower_forms_taken": 14, "each_cell's_fall_in_energy_eV": [0.92, 0.44, 0.67, 0.23, 0.41, 0.0], "like_trials_afterwards_at_random_sites": 144, "falls_of_over_0.04_eV_in_those": []}, "note_on_the_runs": "A run of the ageing, or of its test, holds up to about 50 relaxations, of which only the longest gives the steps and atoms below. A figure in a warning there is one run's.", "run_times": ["anneals by molecular dynamics, and relaxations with a learned potential, and not DFT, 3 runs (162 atoms): 89 to 756 s each on one shared H100.", "r²SCAN relaxation of the atoms and the volume, in our DFT code, 18 runs (162 atoms): 30 to 220 s each on 16 vCPUs (AMD EPYC, Intel Xeon).", "rough r²SCAN relaxations that age the cell, in our DFT code, 1522 runs (161 to 163 atoms): 110 to 2,522 s each on 8 vCPUs (AMD EPYC, Intel Xeon).", "r²SCAN relaxations of the ageing's lower forms, in our DFT code, 12 runs (162 atoms): 41 to 452 s each on 16 vCPUs (AMD EPYC, AMD EPYC 9755, Intel Xeon).", "permittivities by perturbation theory, in r²SCAN and then DD-PBE0, in our DFT code, 6 runs (162 atoms): 74 to 84 s each on one H100.", "single points in r²SCAN, TASK, HSE06, HISS, DD-PBE0, DD-RSH-CAM, with the search for lower states, in our DFT code, 6 runs (162 atoms): 166 to 224 s each on one H100.", "effective masses by perturbation theory, in r²SCAN, TASK and HSE06, in our DFT code, 6 runs (162 atoms): 22 to 29 s each on one H100.", "r²SCAN relaxations that test the cell's ageing, in our DFT code, 6 runs (161 to 163 atoms): 1,277 to 2,532 s each on 16 vCPUs (AMD EPYC, Intel Xeon)."]}